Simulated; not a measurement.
{"formula": "Ba4MgIr3O12", "space_group": "R-3m", "property": "magnetic ground state among collinear orders", "method": {"name": "r²SCAN", "program": "The DFT code, and the DFT code for spin–orbit coupling, in r²SCAN's locally collinear form", "known_error": "On oxides and halides that come out as metals without a U in our tests, it told rightly whether a magnet has a net moment or is an antiferromagnet in 25 of 44, and gave moments to 32 of 38 that have no magnetic order. Its competing phases and elements may have used any of our builds. Put on one zero, their energies agreed within 0.13 meV per atom in nine of ten, but about one magnetic run in fifty ended in another state."}, "notes": ["The moments are spins alone, and a site's is that within a sphere whose radius is about 0.4 of its atom's shortest bond. That holds only a third to three quarters of a 4d or 5d ion's spin.", "A label such as Ir2 counts that element's sites, in the structure's order.", "The values with spin–orbit coupling rest on a further run, with no atom moved and the spins started along c. All the others leave it out.", "Without a U, r²SCAN can turn an insulating oxide or halide with moments into a metal.", "The magnetic orders were compared without spin–orbit coupling, which is strong on Ir, and can change which is lowest.", "r²SCAN can give a metal moments that are too large, or that the real one lacks, and can choose the wrong order."], "caution": "Some of these results are doubtful; see the notes after them.", "values": {"magnetic_order": "antiferromagnetic", "kind_of_order_is_decided_in_this_method": true, "net_moment_μB_per_formula_unit": 0.0, "site_moments_μB": {"Ir2": [0.65, -0.65], "O1": [0.07, -0.07], "O2": [0.15, -0.15]}, "with_spin_orbit": {"sizes_of_spin_moments_μB": {"Ir": {"from": 0.0, "to": 0.61}}}, "without_it_on_the_same_k_points": {"sizes_of_spin_moments_μB": {"Ir": {"from": 0.0, "to": 0.66}}}, "list_of_orders": [{"order": "the ground state's order (spins opposed in all of the Ir2–Ir2 pairs at 5.08 Å and all at 5.59 Å)", "energy_meV_per_magnetic_atom": -12.9}, {"order": "spins opposed in all of the Ir2–Ir2 pairs at 5.08 Å and none at 5.59 Å", "energy_meV_per_magnetic_atom": -12.7}, {"order": "spins opposed in none of the Ir2–Ir2 pairs at 5.08 Å and 1/3 at 5.59 Å (0.5 μB on Ir)", "energy_meV_per_magnetic_atom": -0.5}, {"order": "parallel spins (0.5 μB on Ir)", "energy_meV_per_magnetic_atom": 0}]}, "structure": {"cell": {"a": 5.772, "c": 28.816}, "sites": [["Ba", "6c", 0, 0, 0.1242], ["Ba", "6c", 0, 0, 0.2905], ["Mg", "3a", 0, 0, 0], ["Ir", "3b", 0, 0, 0.5], ["Ir", "6c", 0, 0, 0.4111], ["O", "18h", 0.1569, 0.8431, 0.4559], ["O", "18h", 0.1617, 0.8383, 0.6257]], "relaxed_in": "r²SCAN", "starting_structure": "a guess, made by putting other elements into another crystal's structure, and relaxing or resizing it with learned potentials"}, "ground_state": {"method": "r²SCAN", "program": "The DFT code, and the DFT code for spin–orbit coupling, in r²SCAN's locally collinear form", "energy_above_hull_meV_per_atom": 0}, "notes_on_the_results": {"notes": ["By their coarse meshes of k-points, the list's energies can be several meV off.", "Spins are opposed in all of the Ir2–Ir2 pairs at 5.13 Å and in all at 5.58 Å. The spins form alternating (001) layers, 4.5 to 5.1 Å apart.", "This is the lowest state found from 14 collinear starts. The list's distances and energies, per magnetic atom, are from rougher runs with fewer k-points, on the structure relaxed from parallel spins. With the two compared states relaxed and with the full k-points, this state lies 19.8 meV per magnetic atom below parallel spins. The list leaves out further states, from +2.7 up. The atoms that count as magnetic here are 2/3 of the Ir.", "The Ir ions lie on a symmetry axis and, by a rough count from the net moment, may have their d level partly filled. Uniform strains that split it led to no clearly lower state, but no run started from a Jahn–Teller distortion that alternates from ion to ion. So r²SCAN could have missed a gap that needs such a distortion, or an order of the orbitals or charges.", "With spin–orbit coupling, Ir's spin density can point many ways within each atom, and r²SCAN has no unique form for that. The run with it takes the locally collinear form, which follows the spin's direction at each point. The gap and Ir's spin can depend strongly on that choice, and on the code. The projected form, which is the DFT code's default and takes only the spin along one axis, tends to give narrower gaps, and the multicollinear form wider ones. None is known to be the most accurate.", "The integral of the spin density's size, whatever its direction, is 3.30 μB per formula unit with the coupling and 3.57 without it."]}}